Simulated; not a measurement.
{"series": "N at the (10-12)[1-210] symmetric tilt boundary of hcp metals", "what_changes": "the host", "about": "These values are gathered from the members' own records, and the series may have further members that aren't given here. A pair of members is compared in the methods that have both. The methods disagree on it if two put it in opposite orders, each by more than any stated margin, and it's otherwise too close to tell if one is within that margin. Signs are counted likewise. A percentage is null where the mean size is within the margin. Agreement between methods doesn't show that they're right.", "quantities": [{"quantity": "segregation energy, in eV: the guest's lowest form at the boundary less its lowest in the bulk, so negative where it's bound", "methods_and_checks": [{"for": ["Co"], "about": "In our tests on 14 cases in metals, twice the area moved the lowest segregation energy by 0.04 eV on average (6% of the mean size, and at most 0.20 eV), and the change in the work of separation by 0.05 eV on average (5% of the mean size, and at most 0.39 eV). Harder searches on other potentials found a form over 0.05 eV lower, in the bulk or at the boundary, in none of 40 random cases, and on the faces in 1 of 40. This sort missed its lab check, of segregation energies in metals. Differences between guests' enthalpies in one metal were off by 0.43 eV, or 139% of their measured size. The median of three of our higher-energy boundaries stood for a polycrystal. Ours is the lowest site's energy at 0 K, while a measurement is made hot, and averages over many sites."}, {"for": ["Ru"], "about": "r²SCAN relaxations, from a learned potential's search, with the other methods as single points on those structures, scaled to their own lattices. They're at 0 K, with one guest in a small periodic cell. In our tests on 14 cases in metals, twice the area moved the lowest segregation energy by 0.04 eV on average (6% of the mean size, and at most 0.20 eV), and the change in the work of separation by 0.05 eV on average (5% of the mean size, and at most 0.39 eV). Harder searches on other potentials found a form over 0.05 eV lower, in the bulk or at the boundary, in none of 40 random cases, and on the faces in 1 of 40. This sort missed its lab check, of segregation energies in metals. Differences between guests' enthalpies in one metal were off by 0.43 eV, or 139% of their measured size. The median of three of our higher-energy boundaries stood for a polycrystal. Ours is the lowest site's energy at 0 K, while a measurement is made hot, and averages over many sites."}], "members": [{"member": "Co"}, {"member": "Ru", "r²SCAN": -1.08, "PBEsol": -1.06, "RPBE": -0.97}]}, {"quantity": "change in the ideal work of separation, in eV for each guest, when the boundary is parted into two free faces, with the guest in its lowest form on or just under either face", "methods_and_checks": [{"for": ["Co"], "about": "In our tests on 14 cases in metals, twice the area moved the lowest segregation energy by 0.04 eV on average (6% of the mean size, and at most 0.20 eV), and the change in the work of separation by 0.05 eV on average (5% of the mean size, and at most 0.39 eV). Harder searches on other potentials found a form over 0.05 eV lower, in the bulk or at the boundary, in none of 40 random cases, and on the faces in 1 of 40. This sort passed its lab check, of the sign of a guest's effect on cohesion in metals. Most of those measurements are loose, and the size of the change is unchecked."}, {"for": ["Ru"], "about": "r²SCAN relaxations, from a learned potential's search, with the other methods as single points on those structures, scaled to their own lattices. They're at 0 K, with one guest in a small periodic cell. In our tests on 14 cases in metals, twice the area moved the lowest segregation energy by 0.04 eV on average (6% of the mean size, and at most 0.20 eV), and the change in the work of separation by 0.05 eV on average (5% of the mean size, and at most 0.39 eV). Harder searches on other potentials found a form over 0.05 eV lower, in the bulk or at the boundary, in none of 40 random cases, and on the faces in 1 of 40. This sort passed its lab check, of the sign of a guest's effect on cohesion in metals. Most of those measurements are loose, and the size of the change is unchecked."}], "members": [{"member": "Co"}, {"member": "Ru", "r²SCAN": -1.68, "PBEsol": -1.62, "RPBE": -1.81}]}]}